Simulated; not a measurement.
{"reaction": "Ir(hfac)(CO)2 + CH3OH → Ir(CH3O)(CO)2 + Hhfac", "what": "Protolysis in the gas: the CH3O of CH3OH takes the place of hfac on Ir, and that leaves with its H.", "abbreviations": {"Hhfac": "hexafluoroacetylacetone (enol), C5H2O2F6", "hfac": "hexafluoroacetylacetonate, C5HO2F6"}, "about": "One reaction of two uncharged molecules in the gas. The first is a precursor for atomic layer or chemical vapour deposition, a fragment of one or the product of its earlier exchanges, and the other a co-reactant, etchant, by-product or radical that it may meet. Such reactions run where doses overlap, and are only analogues of those on a surface. The reaction was listed by rule, so the same pair may react faster in another way, and its molecules may never have been made. Each is taken as a monomer, though some, such as BH3 and many of Al's, dimerise. Formulas show which atoms are joined, and no multiple bonds.", "method": {"program": "PySCF 2.15.1, in Gaussian basis sets with density fitting. Elements beyond Kr have scalar-relativistic core potentials, and lighter ones no relativity.", "search": "The learned potential OrbMol-v2 searched each molecule's shapes, conformers and spins. It sought the path from random guesses with the bonds half made, and by drawing the free molecules together, and followed each saddle down on both sides. Isomers of one complex are taken to interconvert freely.", "structures": "The lowest few forms of each molecule and the lowest path's saddles were relaxed in ωB97X-D3(BJ), in def2-TZVP with def2-SVP on C and H. So were that path's intermediates, and the reactants' complex and the deepest one where the potential binds them by over 34 kJ/mol, in one whole spin. That functional also gave the harmonic vibrations (by finite differences), the dipoles, the Mayer bond orders and the Hirshfeld charges, whose free atoms are spherical, spin-restricted Hartree–Fock ones.", "energies": "Single points on those structures in def2-TZVPD, with no counterpoise correction. ωB97M-V is the main method, and each molecule has the spin that is lowest in it. Open shells are unrestricted, and so is a singlet saddle, pair's complex or molecule with a partly filled d shell, where ωB97X-D3(BJ) finds that lower. Those states were tested for stability only in that functional, from which the others start. The d⁰ molecules of Cr, Ru and Os were tested too, unless a doubt says otherwise, but are taken as open shells only where all four functionals prefer that by 8 kJ/mol or more, since exact exchange favours it. Other singlet molecules are restricted and untested. r²SCAN has no exact exchange, and usually puts barriers too low. Spin–orbit coupling is left out, but for the levels of free O, OH and halogen atoms, which are from separate first-order PBE0 runs in our DFT code.", "thermal_terms": "Ideal gases at 1 bar, of rigid rotors with unscaled harmonic vibrations, each in one conformer. The entropy of modes under about 100 cm⁻¹ is damped by Grimme's formula. All the methods share these terms.", "rates": "Transition-state theory from the free reactants over each saddle, with Eckart's tunnelling. That is in series with their meeting, as hard spheres 5 Å across, and with the products' parting, by detailed balance with such a meeting (or for a single product, with its falling apart at kT/h). They're forward rates, in the limit of high pressure, with any complex in a steady state. An error of 10 kJ/mol changes one eightfold at 300 °C. The shared entropies' error can be tenfold too, and isn't in the spread."}, "known_errors": ["Against measurements on small molecules, ωB97M-V missed three of our five marks. Its reaction enthalpies are off by 7 kJ/mol on average (8%) in 27 cases with no transition metal, which passed, and by 20 (24%) in 14 with one, which missed. Its 16 rates of abstraction are off threefold on average, which passed. Its 12 other rates are off twentyfold, and their changes between like cases by 106%, which missed. The worst are its only two of transition metals: Ti(NMe2)4 with NH3 is ten million times too slow, for no known reason, and Fe(CO)4 with H2, which changes spin, 20,000 times too fast. Its 20 activation energies are off by 7 kJ/mol (42%), which missed. In that order CCSD(T), which lacks that Ti case, is off by 6%, 16%, elevenfold, eightfold and 21%. Four more cases have no calculated rate. Nearly all the rates are of silanes and germanes, and none is of Mo, W, Ru, Rh or Ir, nor of an exchange between centres, a silylation, an addition to an oxo or a transfer of O.", "In 47 random cases with a rate, most of them small, a separate search from other random starts gave one over ten times higher in 1 (2%), by 300,000 times, and over ten times lower in 2.", "DFT refines only the potential's lowest saddle for a stage, unless that fails. "], "molecules": {"Ir(hfac)(CO)2": {"spin": "singlet", "reacting_bonds": ["Ir–O 2.05 Å, order 0.44; summed over that group's 2 donor atoms, 0.88"], "charges_e": ["Ir +0.10"], "dipole_D": 0.32, "symmetry_number": 2}, "CH3OH": {"spin": "singlet", "reacting_bonds": ["H–O 0.96 Å, order 0.98"], "dipole_D": 1.78, "symmetry_number": 1}, "Ir(CH3O)(CO)2": {"spin": "singlet", "reacting_bonds": ["Ir–O 1.88 Å, order 0.92"], "charges_e": ["Ir +0.15"], "dipole_D": 1.56, "symmetry_number": 1}, "Hhfac": {"spin": "singlet", "reacting_bonds": ["H–O 0.99 Å, order 0.88"], "dipole_D": 0.63, "symmetry_number": 1}}, "reaction_enthalpy_at_298_K_kJ_mol": {"ωB97M-V": 152.0, "PW6B95-D3(BJ)": 145.1, "PBE0-D3(BJ)": 140.0, "r²SCAN-D4": 135.5, "range": "16.5 kJ/mol, 12% of their mean size", "signs": "agree"}, "of_which_zero_point_kJ_mol": 0.1, "reaction_entropy_at_298_K_J_mol_K": 40.2, "ωB97M-V_reaction_free_energy_at_1_bar_kJ_mol": {"100 °C": 136.9, "200 °C": 132.7, "300 °C": 128.6, "400 °C": 124.5}, "paths": [{"whole_spin": "singlet", "tries": 64, "path": "The lowest found. A lower one may exist.", "stages": [{"no_barrier": "On the potential the free products can fall together into the reactants' complex with no barrier. ωB97X-D3(BJ) single points at 20 places on that approach, from +9 to -163 kJ/mol over those molecules in their lowest spins, show none over 4 kJ/mol, though one between two of them wouldn't show, and that functional and basis tend to bind more than ωB97M-V does."}], "lowest_complexes_found": [{"what": "the products' complex", "enthalpy_over_the_free_reactants_at_298_K_kJ_mol": {"ωB97M-V": 75.1, "PW6B95-D3(BJ)": 85.4, "PBE0-D3(BJ)": 74.0, "r²SCAN-D4": 64.8, "range": "20.6 kJ/mol, 28% of their mean size", "signs": "agree"}, "entropy_at_298_K_J_mol_K": -171.0, "parting": ["Ir–O 2.93 Å, order 0.06; summed over that group's 2 donor atoms, 0.09", "H–O 2.60 Å, order 0.00"], "forming": ["Ir–O 1.95 Å, order 0.69", "H–O 0.98 Å, order 0.88"], "charge_on_the_first_reactants_atoms_e": 0.06}]}], "rates": {"no_saddle": "The methods enter only by the reaction's free energy, so their agreement says nothing of the rate's error.", "°C": [100, 200, 300, 400], "log10_rate_constant_cm3_per_molecule_and_s": {"ωB97M-V": [-28.9, -24.3, -21.3, -19.2], "PW6B95-D3(BJ)": [-27.9, -23.5, -20.7, -18.7], "PBE0-D3(BJ)": [-27.2, -23.0, -20.2, -18.3], "r²SCAN-D4": [-26.5, -22.5, -19.8, -18.0], "range": [2.4, 1.8, 1.5, 1.2]}, "ωB97M-V_log10_chance_per_collision": [-19.5, -15.0, -12.0, -10.0], "ωB97M-V_limited_at_300_°C_by": "the products' parting, so this is only a ceiling, and the need to line up can make the real rate far lower"}, "run_times": ["search over shapes, conformers and spins, with the learned potential OrbMol-v2, 4 runs (6 to 19 atoms): 12 to 81 s each on 4 vCPUs (AMD EPYC, Intel Xeon).", "ωB97X-D3(BJ) relaxations and vibrations, and single points in four functionals, in PySCF (19 atoms): 2,594 s on 32 vCPUs (AMD EPYC).", "ωB97X-D3(BJ) relaxations and vibrations, and single points in four functionals, in PySCF (6 atoms): 31 s on 4 vCPUs (AMD EPYC).", "ωB97X-D3(BJ) relaxations and vibrations, and single points in four functionals, in PySCF (10 atoms): 607 s on 8 vCPUs (AMD EPYC).", "ωB97X-D3(BJ) relaxations and vibrations, and single points in four functionals, in PySCF (15 atoms): 933 s on 16 vCPUs (Intel Xeon).", "search for a reaction's path, with the learned potential OrbMol-v2 (25 atoms): 1,035 s on 16 vCPUs (AMD EPYC).", "ωB97X-D3(BJ) single points along a path, in PySCF (25 atoms): 2,810 s on 32 vCPUs (AMD EPYC).", "ωB97X-D3(BJ) relaxation of a complex, its vibrations, and single points in four functionals, in PySCF (25 atoms): 4,917 s on 32 vCPUs (AMD EPYC)."]}